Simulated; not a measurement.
{"property": "cleavage with guests", "host": "MoSi2", "host_structure": "C11b", "plane": "(0 0 1)", "guest": "P on Si sites", "coverage": "2.44 per nm², which is 1 in 4 of the plane's own cells", "series": ["The cleavage of C11b MoSi2 on (0 0 1), with guests on Si sites, 1 in 4 cells", "The cleavage of C11b MoSi2 on (0 0 1), with P on Si sites"], "definition": "The guests lie in an ordered sheet at the cut. The work of separation is the energy to part the crystal at a cut, per unit area, and so is the sum of the two new faces' energies. The rigid one moves the two sides apart with no atom relaxed, and the traction is its slope with the opening. The relaxed work's change for each guest is the guest's energy on the new face less that in the crystal, which is the segregation energy in Rice and Wang's theory of embrittlement. A negative one weakens the crystal. The number of guests is fixed, as in a fast fracture, and every cell is neutral. The relaxed work takes them from their lowest form in the crystal to their lowest on a face, and the rigid one parts the crystal as it has relaxed around them. The rigid values are those of one cut. The cut one layer further along, or one that leaves the guests on the other half, can be weaker. Other defects of the same atoms in the crystal, such as an interstitial guest beside a vacancy, weren't searched, and may be lower. The z axis is the plane's normal, so a slab's upper face is (0 0 1).", "method": "r²SCAN in VASP 6.6.1 (a patched build), on 36 sites that are 11.7 Å thick, in a cell of 6.40 × 6.40 Å, with about 12.5 Å of vacuum once they're apart. The learned potential PET-MAD ranked the plane's cuts, of which r²SCAN's lowest was taken, and searched the clean faces for a reconstruction in this cell. It then relaxed the guest from the faces' outermost Si sites, and from each sort of Si site in the crystal, in 22 relaxations. r²SCAN relaxed the lowest forms, and every value and structure here is DFT's. In the crystal the plane's lattice and the cell's lean were held, and its height relaxed on the coarser mesh, so the traction at no opening isn't quite zero. The guest was given no moment of its own in its relaxations. In the guest's relaxations, the host's own atoms were given moments only on a face whose clean form has some. Proposed forms in which a layer peels off were left out, since in a metastable crystal they begin another phase. So were clean faces on which the search's heat or hard shakes had put an atom on another element's site, or sunk one metal below another, which takes diffusion. The slab's middle, with 12 of its atoms, was held as in the crystal. The rest was relaxed on 16 k-points, and the energy is on 49 k-points, with Methfessel–Paxton smearing of 0.2 eV and, where its faces differ, a dipole correction. A relaxation had that only if the slab has a gap and its two vacuum levels differ by over 1 eV. The closed cell has the same points in the plane, and its cut was opened by lengthening its third vector, with fewer points along that as it opens, which can move the curve's tail by up to 3% of the work. All values are from plane waves to 600 eV and the PAW datasets Mo_sv_GW, Si and P_h. Stresses were corrected for the basis's Pulay stress. Moments, parallel on each face, were tried on any d elements among the atoms that lose bonds. A magnetic state is given if it's over 4 meV lower, so where moments are just setting in, a traction can be too high by a few per cent of the peak. PBEsol, RPBE and r²SCAN+rVV10 repeated the key energies, and the traction at r²SCAN's peak, as single points on its structures, strained to their own lattices, but for r²SCAN+rVV10, which is on r²SCAN's. The other functionals had the starting moments of r²SCAN's magnetic states, and tried no others. Bader's charges are from critic2. Neighbours are listed out to 3.14 Å, or to 1.22 times the nearest one's distance if that is more, and gaps are those on the k-mesh. There is no spin–orbit coupling, zero-point motion or temperature.", "known_errors": "Values of this sort haven't been checked against measurements. In a few tests, a finer k-mesh, a thicker slab or single points in a second code, our DFT code, moved a guest's change in the relaxed work by about 0.01 eV, or under 1% of its cell's work. A harder search of 9 random cases moved none by over 0.01 eV. Those forms are included, but a face, or a guest on a site, may have a lower one too. The changes in the rigid work and the traction depend far more on the guest's form, and on how it lies to the cut: with N in AlN, two equally low forms give the first as 0.0 and −1.0 eV. ", "change_in_the_relaxed_work_eV_per_guest": {"r2SCAN": -1.05, "PBEsol": -0.9, "RPBE": -0.99, "r2SCAN+rVV10": -1.03}, "agreement_on_that_change": "The methods agree on the sign. They span 0.15 eV, or 15% of their mean size.", "change_in_the_relaxed_work_percent": {"r2SCAN": -8.3, "PBEsol": -6.7, "RPBE": -8.7, "r2SCAN+rVV10": -7.3}, "change_in_the_rigid_work_eV_per_guest": {"r2SCAN": -1.11, "PBEsol": -0.94, "RPBE": -1.02, "r2SCAN+rVV10": -1.09}, "change_in_the_peak_traction_percent": {"r2SCAN": -3.7, "PBEsol": -3.0, "RPBE": -4.2, "r2SCAN+rVV10": -3.4}, "agreement_on_the_traction's_change": "The methods agree on the sign. They span 1.2 percentage points, or 34% of their mean size.", "relaxed_work_of_separation_J_per_m2": {"with_guests": {"r2SCAN": 4.52, "PBEsol": 4.92, "RPBE": 3.97, "r2SCAN+rVV10": 5.07}, "clean": {"r2SCAN": 4.93, "PBEsol": 5.27, "RPBE": 4.35, "r2SCAN+rVV10": 5.48}}, "peak_traction_GPa": {"with_guests": {"r2SCAN": 34.1, "PBEsol": 34.8, "RPBE": 30.8, "r2SCAN+rVV10": 35.1}, "clean": {"r2SCAN": 35.4, "PBEsol": 35.8, "RPBE": 32.2, "r2SCAN+rVV10": 36.3}}, "cut": {"bonds_broken_in_the_cell": "8 Mo–Si of 2.62 Å, 16 Si–Si of 2.63 Å", "outermost_atoms": "4 Si on both faces", "gap_between_its_atomic_planes_ang": 1.33}, "perfect_crystal_r2SCAN": {"space_group": "I4/mmm (139)", "conventional_cell_to_which_the_indices_refer": {"a_ang": 3.202, "c_ang": 7.817}, "atoms": [{"element": "Si", "neighbours_ang": "1 Si at 2.575, 4 Mo at 2.605, 1 Mo at 2.621, 4 Si at 2.628", "bader_charge_e": -0.05}, {"element": "Mo", "neighbours_ang": "8 Si at 2.605, 2 Si at 2.621", "bader_charge_e": 0.09}]}, "guest_in_the_crystal_r2SCAN": {"distance_from_the_cut's_middle_ang": 0.7, "neighbours_ang": "4 Mo at 2.560, 1 Si at 2.591, 1 Mo at 2.619, 4 Si at 2.666", "bader_charge_e": -0.74, "expansion_along_the_normal_ang": -0.02, "starts_on_the_coarser_mesh": [{"start": "one of the search's", "ended": "as the one given"}], "structure": {"cell_ang": [[6.404, 0.0, 0.0], [0.0, 6.404, 0.0], [-1.601, -1.601, 11.704]], "atoms_ang": ["Si 0.017 0.017 0.675", "Mo 1.601 -1.601 1.945", "Si -0.005 -0.005 3.239", "Si 1.602 -1.601 4.566", "Mo 3.203 -3.201 5.844", "Si 1.599 -1.600 7.136", "Si 3.202 -3.202 8.420", "Mo 4.784 -4.785 9.769", "Si 0.017 3.185 0.675", "Mo 1.602 1.602 1.953", "Si -0.005 3.206 3.239", "Si 1.601 1.601 4.565", "Mo 3.204 -0.001 5.856", "Si 1.599 1.599 7.136", "Si 3.202 0.000 8.470", "Mo 4.785 -1.619 9.768", "Si 3.202 -0.001 11.045", "Si 3.185 0.017 0.675", "Mo 4.803 -1.601 1.926", "Si 3.206 -0.005 3.239", "Si 4.803 -1.601 4.560", "Mo 6.403 -3.201 5.856", "Si 4.805 -1.600 7.136", "Si 6.404 -3.202 8.470", "Mo 8.024 -4.785 9.769", "Si 6.404 -3.202 11.045", "Si 3.186 3.186 0.675", "Mo 4.803 1.601 1.945", "Si 3.206 3.206 3.236", "Si 4.804 1.602 4.566", "Mo 6.402 -0.002 5.855", "Si 4.804 1.599 7.136", "Si 6.404 0.000 8.466", "Mo 8.024 -1.620 9.769", "Si 6.404 0.000 11.028", "P 3.201 -3.203 11.011"]}}, "guest_on_a_face_r2SCAN": {"face": "upper", "height_over_the_host's_outermost_atom_ang": -0.06, "neighbours_ang": "1 Si at 2.472, 4 Mo at 2.524", "bader_charge_e": -0.65, "work_function_eV": 4.61, "starts_on_the_coarser_mesh": [{"start": "one of the search's", "ended": "as the one given"}], "structure": {"cell_ang": [[6.404, 0.0, 0.0], [0.0, 6.404, 0.0], [0.0, 0.0, 22.9]], "atoms_ang": ["Si 0.001 -0.001 6.350", "Mo 1.602 -1.602 7.577", "Si 0.001 -0.001 8.840", "Si 1.602 -1.602 10.159", "Mo 3.203 -3.203 11.446", "Si 1.602 -1.602 12.734", "Si 3.203 -3.203 14.020", "Mo 4.789 -4.788 15.332", "Si 0.001 3.201 6.351", "Mo 1.602 1.600 7.577", "Si 0.001 3.201 8.841", "Si 1.602 1.600 10.159", "Mo 3.203 -0.001 11.446", "Si 1.602 1.600 12.734", "Si 3.203 -0.001 14.039", "Mo 4.789 -1.617 15.332", "Si 3.203 -0.001 16.547", "Si 3.203 -0.001 6.351", "Mo 4.804 -1.602 7.577", "Si 3.203 -0.001 8.841", "Si 4.804 -1.602 10.159", "Mo 6.405 -3.203 11.446", "Si 4.804 -1.602 12.734", "Si 6.405 -3.203 14.039", "Mo 8.022 -4.788 15.332", "Si 6.405 -3.203 16.547", "Si 3.203 3.201 6.351", "Mo 4.804 1.600 7.577", "Si 3.203 3.201 8.841", "Si 4.804 1.600 10.159", "Mo 6.405 -0.001 11.446", "Si 4.804 1.600 12.734", "Si 6.405 -0.001 14.030", "Mo 8.022 -1.617 15.332", "Si 6.405 -0.001 16.518", "P 3.203 -3.203 16.492"]}}, "clean_slab_r2SCAN": {"work_function_eV": 4.6, "largest_move_from_the_crystal's_sites_ang": 0.11}, "rigid_opening_with_guests_r2SCAN": {"columns": ["opening_ang", "energy_J_per_m2", "traction_GPa"], "rows": ["0 | 0.0 | -0.03", "0.25 | 0.393 | 26.7", "0.45 | 1.008 | 33.3", "0.56 | 1.38 | 34.1", "0.65 | 1.685 | 33.7", "0.9 | 2.484 | 29.3", "1.4 | 3.598 | 15.9", "2.2 | 4.287 | 4.22", "apart | 4.605 | –"]}, "rigid_opening_clean_r2SCAN": {"columns": ["opening_ang", "energy_J_per_m2", "traction_GPa"], "rows": ["0 | 0.0 | 0.0", "0.25 | 0.401 | 27.4", "0.45 | 1.034 | 34.5", "0.58 | 1.489 | 35.4", "0.65 | 1.736 | 35.1", "0.9 | 2.577 | 31.8", "1.4 | 3.857 | 18.7", "2.2 | 4.687 | 5.09", "apart | 5.039 | –"]}, "run_times": ["r²SCAN relaxation of the crystal, in VASP (3 atoms): 440 s on 16 vCPUs (AMD EPYC).", "a search of cuts and their faces on the learned potential PET-MAD (9 atoms): 59 s on 16 vCPUs (Intel Xeon).", "r²SCAN relaxation of a slab, in VASP (9 atoms): 159 s on 16 vCPUs (Intel Xeon).", "r²SCAN trial of moments, in VASP (9 atoms): 284 s on 16 vCPUs (AMD EPYC).", "r²SCAN relaxation of a slab, from a shake, in VASP (9 atoms): 330 s on 16 vCPUs (AMD EPYC).", "a search of faces in a wider cell on the learned potential PET-MAD (36 atoms): 459 s on 16 vCPUs (AMD EPYC).", "r²SCAN relaxation of a slab, in VASP, 2 runs (36 atoms): 299 to 926 s each on 32 vCPUs (AMD EPYC).", "r²SCAN trial of moments, in VASP (36 atoms): 1,728 s on 32 vCPUs (AMD EPYC).", "r²SCAN relaxation of a slab, from a shake, in VASP (36 atoms): 1,895 s on 32 vCPUs (AMD EPYC).", "a search of a guest's sites on the learned potential PET-MAD (36 atoms): 79 s on 16 vCPUs (Intel Xeon).", "r²SCAN single point of the closed cell, in VASP, 3 runs (36 atoms): 225 to 694 s each on 32 vCPUs (AMD EPYC, Intel Xeon).", "r²SCAN single point of a slab, in VASP, 4 runs (36 atoms): 482 to 3,094 s each on 32 vCPUs (AMD EPYC, Intel Xeon).", "r²SCAN single point of a partly opened cut, in VASP, 14 runs (36 atoms): 510 to 1,144 s each on 32 vCPUs (AMD EPYC, Intel Xeon).", "PBEsol relaxation of the crystal, in VASP (3 atoms): 74 s on 16 vCPUs (AMD EPYC).", "PBEsol single point of the closed cell, in VASP, 2 runs (36 atoms): 275 to 348 s each on 32 vCPUs (AMD EPYC, Intel Xeon).", "PBEsol single point of a slab, in VASP, 4 runs (36 atoms): 237 to 455 s each on 32 vCPUs (AMD EPYC).", "PBEsol single point of a partly opened cut, in VASP, 2 runs (36 atoms): 374 to 385 s each on 32 vCPUs (AMD EPYC).", "RPBE relaxation of the crystal, in VASP (3 atoms): 117 s on 16 vCPUs (AMD EPYC).", "RPBE single point of the closed cell, in VASP, 2 runs (36 atoms): 337 to 671 s each on 32 vCPUs (AMD EPYC, Intel Xeon).", "RPBE single point of a slab, in VASP, 4 runs (36 atoms): 292 to 747 s each on 32 vCPUs (AMD EPYC, Intel Xeon).", "RPBE single point of a partly opened cut, in VASP, 2 runs (36 atoms): 376 to 455 s each on 32 vCPUs (AMD EPYC, Intel Xeon).", "r²SCAN+rVV10 single point of the closed cell, in VASP, 2 runs (36 atoms): 371 to 633 s each on 32 vCPUs (AMD EPYC).", "r²SCAN+rVV10 single point of a slab, in VASP, 4 runs (36 atoms): 496 to 962 s each on 32 vCPUs (AMD EPYC).", "r²SCAN+rVV10 single point of a partly opened cut, in VASP, 2 runs (36 atoms): 867 to 942 s each on 32 vCPUs (AMD EPYC).", "r²SCAN relaxation of the crystal with its guest, in VASP (36 atoms): 815 s on 32 vCPUs (AMD EPYC)."]}